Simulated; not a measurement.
{"series": "Guests in V₂AlC, on the V site", "what_changes": "the guest", "about": "These values are gathered from the members' own records, and the series may have further members that aren't given here. A pair of members is compared in the methods that have both. The methods disagree on it if two put it in opposite orders, each by more than any stated margin, and it's otherwise too close to tell if one is within that margin. Signs are counted likewise. A percentage is null where the mean size is within the margin. Agreement between methods doesn't show that they're right.", "quantities": [{"quantity": "the solution energy from the guest's element, with the replaced atom going to its own pure element, in eV", "methods_and_checks": ["Calculated in the DFT code at 0 K, at r²SCAN's structures, which began from a learned potential's search. The other methods are single points. These solution energies haven't been checked against measurements."], "members": [{"member": "Li", "r²SCAN": 1.91, "PBEsol": 2.06, "RPBE": 1.84, "optB86b-vdW": 1.91}, {"member": "Be", "r²SCAN": 2.07, "PBEsol": 2.07, "RPBE": 1.94, "optB86b-vdW": 1.98}, {"member": "Na", "r²SCAN": 4.09, "PBEsol": 4.31, "RPBE": 4.1, "optB86b-vdW": 4.06}, {"member": "Mg", "r²SCAN": 2.08, "PBEsol": 2.26, "RPBE": 2.08, "optB86b-vdW": 2.09}, {"member": "Si", "r²SCAN": 2.89, "PBEsol": 2.57, "RPBE": 2.73, "optB86b-vdW": 2.73}, {"member": "K", "r²SCAN": 7.73, "PBEsol": 7.54, "RPBE": 7.52, "optB86b-vdW": 7.2}, {"member": "Ca", "r²SCAN": 3.58, "PBEsol": 3.49, "RPBE": 3.47, "optB86b-vdW": 3.24}, {"member": "Sc", "r²SCAN": 0.49, "PBEsol": 0.53, "RPBE": 0.52, "optB86b-vdW": 0.41}, {"member": "Ti", "r²SCAN": -0.4, "PBEsol": -0.36, "RPBE": -0.34, "optB86b-vdW": -0.39}, {"member": "Cr", "r²SCAN": 1.0, "PBEsol": 0.72, "RPBE": 0.75, "optB86b-vdW": 0.73}, {"member": "Mn", "r²SCAN": 0.98, "PBEsol": 0.97, "RPBE": 0.93, "optB86b-vdW": 0.95}, {"member": "Fe", "r²SCAN": 1.58, "PBEsol": 1.32, "RPBE": 1.35, "optB86b-vdW": 1.32}, {"member": "Co", "r²SCAN": 1.77, "PBEsol": 1.53, "RPBE": 1.52, "optB86b-vdW": 1.51}, {"member": "Ni", "r²SCAN": 1.79, "PBEsol": 1.78, "RPBE": 1.69, "optB86b-vdW": 1.73}, {"member": "Cu", "r²SCAN": 2.53, "PBEsol": 2.61, "RPBE": 2.47, "optB86b-vdW": 2.54}, {"member": "Zn", "r²SCAN": 2.68, "PBEsol": 2.78, "RPBE": 2.68, "optB86b-vdW": 2.71}, {"member": "Ga", "r²SCAN": 2.91, "PBEsol": 2.88, "RPBE": 2.87, "optB86b-vdW": 2.89}, {"member": "Ge", "r²SCAN": 4.13, "PBEsol": 3.82, "RPBE": 3.9, "optB86b-vdW": 3.89}, {"member": "Y", "r²SCAN": 2.43, "PBEsol": 2.35, "RPBE": 2.23, "optB86b-vdW": 2.18}, {"member": "Zr", "r²SCAN": 0.6, "PBEsol": 0.58, "RPBE": 0.49, "optB86b-vdW": 0.5}, {"member": "Nb", "r²SCAN": 0.34, "PBEsol": 0.32, "RPBE": 0.26, "optB86b-vdW": 0.3}, {"member": "Mo", "r²SCAN": 0.76, "PBEsol": 0.63, "RPBE": 0.61, "optB86b-vdW": 0.64}, {"member": "Ru", "r²SCAN": 1.17, "PBEsol": 1.16, "RPBE": 1.09, "optB86b-vdW": 1.14}, {"member": "Rh", "r²SCAN": 1.26, "PBEsol": 1.31, "RPBE": 1.22, "optB86b-vdW": 1.27}, {"member": "Pd", "r²SCAN": 1.95, "PBEsol": 1.98, "RPBE": 1.89, "optB86b-vdW": 1.93}, {"member": "Ag", "r²SCAN": 3.6, "PBEsol": 3.55, "RPBE": 3.48, "optB86b-vdW": 3.49}, {"member": "Cd", "r²SCAN": 3.94, "PBEsol": 3.95, "RPBE": 3.91, "optB86b-vdW": 3.87}, {"member": "In", "r²SCAN": 3.97, "PBEsol": 4.01, "RPBE": 4.02, "optB86b-vdW": 3.99}, {"member": "Sn", "r²SCAN": 4.4, "PBEsol": 4.32, "RPBE": 4.3, "optB86b-vdW": 4.32}, {"member": "Sb", "r²SCAN": 5.43, "PBEsol": 5.16, "RPBE": 5.17, "optB86b-vdW": 5.18}, {"member": "La", "r²SCAN": 5.26, "PBEsol": 5.02, "RPBE": 4.73, "optB86b-vdW": 4.79}, {"member": "Hf", "r²SCAN": 0.34, "PBEsol": 0.37, "RPBE": 0.35, "optB86b-vdW": 0.31}, {"member": "Ta", "r²SCAN": 0.26, "PBEsol": 0.25, "RPBE": 0.21, "optB86b-vdW": 0.24}, {"member": "W", "r²SCAN": 0.93, "PBEsol": 0.79, "RPBE": 0.78, "optB86b-vdW": 0.79}, {"member": "Re", "r²SCAN": 1.02, "PBEsol": 0.93, "RPBE": 0.92, "optB86b-vdW": 0.94}, {"member": "Os", "r²SCAN": 1.46, "PBEsol": 1.41, "RPBE": 1.37, "optB86b-vdW": 1.39}, {"member": "Ir", "r²SCAN": 1.42, "PBEsol": 1.46, "RPBE": 1.37, "optB86b-vdW": 1.41}, {"member": "Pt", "r²SCAN": 1.76, "PBEsol": 1.85, "RPBE": 1.72, "optB86b-vdW": 1.77}, {"member": "Au", "r²SCAN": 3.25, "PBEsol": 3.24, "RPBE": 3.13, "optB86b-vdW": 3.16}, {"member": "Bi", "r²SCAN": 6.56, "PBEsol": 6.32, "RPBE": 6.23, "optB86b-vdW": 6.22}], "agreement": {"margin": 0.05, "PBEsol against r²SCAN": {"on_each_member's_sign": {"agree": 40, "disagree": 0}, "on_each_pair's_order": {"agree": 753, "disagree": 6, "too_close_to_tell": 21}, "mean_difference": -0.052, "mean_absolute_difference_as_percent_of_the_mean_size": 4.4, "mean_absolute_difference_in_changes_between_members_as_percent_of_their_mean_size": 7.7}, "RPBE against r²SCAN": {"on_each_member's_sign": {"agree": 40, "disagree": 0}, "on_each_pair's_order": {"agree": 756, "disagree": 1, "too_close_to_tell": 23}, "mean_difference": -0.111, "mean_absolute_difference_as_percent_of_the_mean_size": 4.9, "mean_absolute_difference_in_changes_between_members_as_percent_of_their_mean_size": 6.1}, "optB86b-vdW against r²SCAN": {"on_each_member's_sign": {"agree": 40, "disagree": 0}, "on_each_pair's_order": {"agree": 757, "disagree": 4, "too_close_to_tell": 19}, "mean_difference": -0.115, "mean_absolute_difference_as_percent_of_the_mean_size": 5.0, "mean_absolute_difference_in_changes_between_members_as_percent_of_their_mean_size": 7.2}}}]}